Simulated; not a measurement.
{"material": "C2/c CaGa₄O₇(20-1) on R-3c Ga₂O₃(10-11)", "family": "junctions of semiconductors and insulators", "design": {"substrate": "Ga2O3 R-3c", "film": "CaGa4O7", "fit": 1}, "method": "One abrupt interface between two stoichiometric slabs in vacuum, at 0 K, with the film strained to the substrate. Indices are on the axes of each space group's standard setting. Each crystal was relaxed beforehand in r²SCAN+rVV10 in VASP. The learned potential PET-MAD ranked its faces and endings, and with D3 chose the arrangement, and but for magnetic metals and some other magnets set the film's thinning and inner displacements and each slab's far face, which DFT holds as they are. r²SCAN+rVV10 in our DFT code (PAW, 480 eV, dipole correction) relaxed up to 6 Å on each side of the interface, and the same atoms of each slab alone, for up to three pairs of endings. The values are those of the pair with the highest work of separation less the cost of its two cuts, which is the potential's less what the bare slabs gain in DFT. Band edges are those of the unstrained bulk crystals in HSE06, plus any spin–orbit shift from r²SCAN in VASP, lined up by the atoms' potentials in each slab's middle, and followed to the interface along any field there.", "check_against_measurements": {"summary": "The valence offsets were compared with published measurements on 103 pairs, whatever face was measured, and the conduction offsets on 40, many of them derived from measured gaps. They were 0.91 and 0.93 eV off (root mean square). Half of the valence offsets were within 0.38 eV, but 19 missed by over 1 eV, and the worst by 3.9 eV. Sorted afterwards, those with a face that is said to be made neutral by a partly filled plane, or with a warning of a field, did no better than predicting no change, and those with a gap of over 6 eV were about 1.2 eV off. The work and the dipole are unchecked. About a fifth of the library was added after this comparison: most of its magnets, ordered alloys and semimetals, every crystal of over 24 atoms, and those with Pr, Nd or a noble gas.", "properties": {"valence offset": {"bar": "missed, with a mean error in a change of 0.92 eV, against a bar of 0.35 and 1.76 for predicting no change", "least_change_taken_as_resolved": "0.95 eV"}, "conduction offset": {"bar": "missed, with a mean error in a change of 0.70 eV, against a bar of 0.35 and 1.42 for predicting no change", "least_change_taken_as_resolved": "0.95 eV"}}}, "known_limit": "Our DFT code often warns that a k-mesh, which is shifted off Γ, lacks the crystal's symmetry. For 107 bulk crystals with that warning, the HSE06 gaps were within 0.1 eV of VASP's. Its effect on the slabs is untested.", "warnings": ["Nothing tests how far the two crystals would react in time, or whether this interface could be grown. Other faces, endings or oxygen contents can give very different values."], "caution": "Some of these results are doubtful; see the notes after them.", "substrate": {"formula": "Ga2O3", "space_group": "R-3c", "lattice_lengths_A": [4.985, 4.985, 13.421], "face": "(10-11)", "cells_in_the_ending": 1, "outer_planes_before_relaxing": "O, Ga at 0.4 Å, O at 0.8 Å, Ga at 1.2 Å", "on_the_relaxed_bare_face": "each element's outermost atom lies at a depth of 0.0 Å for O and 0.7 Å for Ga", "hse06_gap_eV": 4.63, "r2scan_rvv10_gap_without_spin_orbit_coupling_eV": 3.53, "spin_orbit_coupling_included": true, "bare_ionisation_energy_eV": 9.11, "bare_electron_affinity_eV": 4.48}, "film": {"formula": "CaGa4O7", "space_group": "C2/c", "lattice_lengths_A": [13.099, 9.117, 5.619], "face": "(20-1)", "cells_in_the_ending": 1, "outer_planes_before_relaxing": "Ga₂, O₂ at 0.6 Å, CaO₂ at 1.1 Å, O₂ at 1.6 Å (the cut goes through a plane of Ga₄, and leaves it partly filled, with Ga₂)", "on_the_relaxed_bare_face": "each element's outermost atom lies at a depth of 0.0 Å for O, 0.7 Å for Ga and 1.7 Å for Ca", "note": "The lattice lengths are the unstrained crystal's, and the bare levels the strained film's.", "hse06_gap_eV": 4.48, "r2scan_rvv10_gap_without_spin_orbit_coupling_eV": 3.27, "spin_orbit_coupling_included": true, "bare_ionisation_energy_eV": 7.62, "bare_electron_affinity_eV": 3.14}, "fit": "1 cell of CaGa₄O₇(20-1) on 3 of Ga₂O₃(10-11), with [1-12] along [2-31-1], in 70.3 Å² and 231 atoms; the film is strained by +3.1% and +0.3% in the plane and −1.6% along its normal", "values": {"valence_offset_eV": 0.63, "conduction_offset_eV": 0.48, "work_of_separation_J_per_m2": 1.83, "shortest_distance_across_A": 1.8, "interface_dipole_eV": -0.87, "alignment": "staggered (type II), with the lower conduction edge in Ga₂O₃ and the higher valence edge in CaGa₄O₇"}, "standard_errors": {}, "definitions": {"valence_offset_eV": "The film's valence edge less the substrate's.", "conduction_offset_eV": "The film's conduction edge less the substrate's.", "work_of_separation_J_per_m2": "The energy to part the interface into two relaxed slabs, with the film still strained.", "shortest_distance_across_A": "The shortest distance between an atom of the substrate and one of the film.", "interface_dipole_eV": "How far joining raises the film's levels against the substrate's, from where a common vacuum level puts them."}, "search": ["the learned potential PET-MAD, with D3's dispersion, relaxed 32 placings, and has a work of separation of 1.79 J/m² for this one", "Ga₂O₃ ends, before relaxing and in one cell of its face, in O, Ga at 0.4 Å, O at 0.8 Å, Ga at 1.2 Å", "CaGa₄O₇ ends, before relaxing and in one cell of its face, in Ga₂, O₂ at 0.6 Å, CaO₂ at 1.1 Å, O₂ at 1.6 Å (the cut goes through a plane of Ga₄, and leaves it partly filled, with Ga₂)"], "other_endings": [], "bonding": "shortest distance across 1.80 Å (Ga–O, the film's atom first); contacts within 1.17 times their covalent radii and 0.7 Å of both atoms' shortest: Ga–O 4.3 per nm² at 1.80–1.84 Å, O–Ga 7.1 per nm² at 1.86–2.09 Å, Ca–O 1.4 per nm² at 2.48 Å", "structure": {"cell_A": [[-7.478, -4.7, 0.0], [7.478, -4.7, 0.0], [0.0, 0.0, 51.2]], "symbols": "O Ga O Ga O O Ga O Ga O O Ga O Ga O O Ga O Ga O O Ga O Ga O O Ga O Ga O O Ga O Ga O O Ga O Ga O O Ga O Ga O O Ga O Ga O O Ga O Ga O O Ga O Ga O O Ga O Ga O O Ga O Ga O O Ga O Ga O O Ga O Ga O O Ga O Ga O O Ga O Ga O O Ga O Ga O O Ga O Ga O O Ga O Ga O O Ga O Ga O O Ga O Ga O O Ga O Ga O O Ga O Ga O O Ga O Ga O O Ga O Ga O Ga Ga O O O Ca O O O O Ga Ga Ga Ga O O O Ca O O O O Ga Ga Ga Ga O O O Ca O O O O Ga Ga Ga Ga O O O Ca O O O O Ga Ga Ga Ga O O O Ca O O O O Ga Ga Ga Ga O O O Ca O O O O Ga Ga Ga Ga O O O Ca O O O O Ga Ga Ga Ga O O O Ca O O O O Ga Ga", "substrate_atoms": 135, "positions_from_the_learned_potential_A": [[6.02, -4.87, 6.76], [0.05, -0.77, 7.51], [3.79, -6.83, 7.61], [0.3, -3.73, 7.97], [-1.53, -3.97, 8.25], [-0.79, -1.55, 9.07], [-2.47, -2.38, 9.17], [1.09, -3.75, 9.73], [-0.0, -0.41, 10.32], [4.25, -5.82, 10.51], [-1.72, -3.38, 10.97], [0.01, -4.1, 11.33], [-1.01, -0.76, 11.85], [-2.49, -2.12, 12.22], [0.76, -2.86, 12.6], [4.23, -5.07, 13.04], [0.0, -1.12, 13.41], [-1.51, -2.46, 13.85], [0.0, -3.81, 14.28], [1.74, -4.55, 14.66], [0.76, -2.06, 15.09], [-2.49, -2.81, 15.47], [-0.98, -4.15, 15.9], [0.0, -0.8, 16.33], [-1.74, -1.54, 16.71], [1.74, -3.75, 17.15], [0.0, -4.49, 17.52], [3.47, -5.84, 17.96], [-2.49, -2.48, 18.39], [-0.76, -3.23, 18.77], [5.74, -5.44, 19.2], [-0.0, -1.48, 19.56], [-3.47, -2.83, 20.02], [0.01, -4.18, 20.44], [3.25, -4.95, 20.83], [-0.77, -2.44, 21.25], [-2.46, -3.22, 21.62], [0.97, -4.5, 22.05], [0.02, -1.16, 22.43], [4.24, -6.65, 22.98], [-1.71, -4.21, 23.38], [5.05, -4.95, 23.55], [-0.97, -1.55, 24.04], [-2.72, -3.07, 24.51], [1.11, -3.64, 24.84], [-3.95, -4.87, 6.76], [-2.44, -5.47, 7.51], [1.29, -2.14, 7.61], [5.28, -3.73, 7.97], [3.45, -3.97, 8.25], [-3.28, -6.25, 9.07], [2.52, -2.38, 9.17], [-1.4, -8.45, 9.73], [-2.5, -5.11, 10.32], [1.75, -1.12, 10.51], [3.27, -3.38, 10.97], [4.99, -4.1, 11.33], [-3.5, -5.46, 11.85], [2.49, -2.12, 12.22], [-1.74, -7.56, 12.6], [-5.74, -5.07, 13.04], [-2.49, -5.82, 13.41], [3.47, -2.46, 13.85], [4.99, -3.81, 14.28], [6.72, -4.55, 14.66], [-1.74, -6.76, 15.09], [2.49, -2.81, 15.47], [4.01, -4.15, 15.9], [-2.49, -5.49, 16.33], [-4.23, -6.24, 16.71], [-0.76, -8.45, 17.15], [4.99, -4.49, 17.52], [0.98, -1.14, 17.96], [2.49, -2.48, 18.39], [4.23, -3.23, 18.77], [-4.23, -5.44, 19.2], [-2.49, -6.17, 19.59], [1.51, -2.82, 20.02], [4.95, -4.16, 20.41], [-6.72, -4.9, 20.78], [-3.29, -7.13, 21.28], [2.44, -3.13, 21.71], [5.97, -4.56, 21.98], [-2.57, -5.92, 22.58], [1.71, -1.8, 22.87], [3.3, -4.2, 23.29], [-5.01, -4.84, 23.67], [-3.62, -6.22, 24.2], [3.02, -3.13, 24.8], [5.35, -3.79, 24.93], [1.04, -4.87, 6.76], [2.55, -5.47, 7.51], [-1.2, -6.83, 7.61], [-4.69, -3.73, 7.97], [0.96, -8.67, 8.25], [1.71, -6.25, 9.07], [0.03, -7.08, 9.17], [-3.9, -3.75, 9.73], [2.49, -5.11, 10.32], [-0.74, -5.82, 10.51], [0.78, -8.08, 10.97], [-4.98, -4.1, 11.33], [1.49, -5.46, 11.85], [0.0, -6.82, 12.22], [-4.23, -2.86, 12.6], [-0.76, -5.07, 13.04], [2.49, -5.82, 13.41], [0.98, -7.16, 13.85], [-4.99, -3.81, 14.28], [-3.25, -4.55, 14.66], [3.25, -6.76, 15.09], [0.0, -7.5, 15.47], [-5.97, -4.15, 15.9], [2.49, -5.49, 16.33], [0.76, -6.24, 16.71], [-3.25, -3.75, 17.15], [-4.99, -4.49, 17.52], [-1.51, -5.84, 17.96], [0.0, -7.18, 18.39], [1.74, -7.93, 18.77], [0.76, -5.44, 19.2], [2.49, -6.18, 19.56], [-0.99, -7.51, 20.01], [-4.98, -4.17, 20.43], [-1.73, -4.93, 20.84], [1.73, -7.14, 21.25], [-0.0, -7.87, 21.61], [-3.98, -4.49, 22.08], [2.51, -5.88, 22.46], [-0.85, -6.7, 22.88], [0.67, -8.85, 23.35], [0.09, -4.94, 23.72], [1.54, -6.24, 23.98], [-0.49, -7.76, 24.51], [-4.31, -3.76, 25.02], [-0.6, -1.99, 43.19], [-0.84, -8.45, 43.76], [-0.63, -0.68, 44.44], [0.73, -7.69, 43.31], [-2.36, -7.71, 43.31], [-5.17, -4.71, 42.75], [1.27, -1.96, 42.78], [-0.44, -3.87, 42.65], [-2.23, -2.0, 42.24], [-3.08, -5.12, 41.93], [-1.97, -3.73, 41.58], [1.21, -3.51, 41.77], [-2.48, -6.85, 41.73], [0.89, -6.76, 41.7], [1.85, -5.2, 41.53], [2.07, -8.01, 41.0], [-0.78, -6.95, 40.82], [4.01, -5.53, 40.64], [3.87, -3.11, 40.63], [1.15, -2.54, 40.14], [-1.52, -3.48, 39.83], [6.2, -5.17, 39.75], [-0.45, -2.06, 39.31], [2.83, -2.26, 39.36], [-0.91, -8.14, 39.34], [-5.07, -3.63, 39.24], [-4.25, -5.23, 38.92], [3.44, -6.89, 38.73], [0.72, -8.08, 38.41], [-2.01, -4.85, 38.15], [-2.0, -7.25, 38.15], [2.74, -3.4, 37.88], [0.06, -2.22, 37.56], [0.19, -5.18, 37.39], [1.09, -3.63, 36.99], [4.39, -3.48, 36.98], [0.55, -6.9, 36.97], [3.85, -6.75, 36.96], [4.76, -5.21, 36.55], [-2.59, -3.46, 36.38], [2.21, -6.99, 36.07], [-0.52, -0.83, 35.8], [-0.54, -7.83, 35.81], [-3.26, -7.0, 35.54], [1.52, -3.44, 35.21], [-5.79, -5.19, 35.05], [2.58, -2.04, 34.64], [-1.62, -6.91, 34.63], [-5.42, -3.47, 34.63], [-2.14, -3.64, 34.61], [-1.24, -5.19, 34.2], [-1.08, -2.24, 34.04], [-3.78, -3.38, 33.72], [0.96, -4.85, 33.45], [0.97, -7.25, 33.46], [-1.76, -8.1, 33.19], [3.04, -2.22, 32.87], [3.17, -5.18, 32.7], [4.07, -3.63, 32.29], [-0.11, -8.18, 32.29], [3.53, -6.9, 32.27], [-0.65, -2.05, 32.27], [0.25, -0.51, 31.86], [0.39, -3.46, 31.69], [-2.29, -2.29, 31.37], [-5.02, -5.53, 31.1], [2.44, -7.83, 31.11], [-0.33, -6.97, 30.89], [4.46, -3.47, 30.51], [-2.81, -5.22, 30.44], [-1.97, -6.78, 29.95], [1.31, -6.87, 30.01], [-2.39, -3.53, 29.99], [0.84, -3.63, 29.93], [1.74, -5.18, 29.58], [1.99, -2.31, 29.36], [-0.77, -3.36, 29.03], [3.67, -4.58, 28.44], [-3.18, -2.53, 28.63], [1.21, -8.1, 28.63], [-1.51, -6.91, 28.17], [5.88, -4.99, 28.05], [-0.42, -8.35, 27.69], [-4.63, -3.23, 27.61], [-1.4, -2.08, 27.8], [2.13, -1.72, 27.64], [-4.23, -4.99, 27.6], [3.18, -2.92, 26.64], [0.42, -1.63, 26.96], [-2.53, -5.84, 26.37], [-1.73, -3.02, 26.13], [2.67, -6.21, 26.91], [0.52, -8.1, 26.09], [-0.48, -5.85, 25.36], [1.3, -6.36, 25.8], [-0.07, -2.4, 25.39]], "relaxed_positions_A": [[6.02, -4.87, 6.76], [0.05, -0.77, 7.51], [3.79, -6.83, 7.61], [0.3, -3.73, 7.97], [-1.53, -3.97, 8.25], [-0.79, -1.55, 9.07], [-2.47, -2.38, 9.17], [1.09, -3.75, 9.73], [-0.0, -0.41, 10.32], [4.25, -5.82, 10.51], [-1.72, -3.38, 10.97], [0.01, -4.1, 11.33], [-1.01, -0.76, 11.85], [-2.49, -2.12, 12.22], [0.76, -2.86, 12.6], [4.23, -5.07, 13.04], [0.0, -1.12, 13.41], [-1.51, -2.46, 13.85], [0.0, -3.81, 14.28], [1.74, -4.55, 14.66], [0.76, -2.06, 15.09], [-2.49, -2.81, 15.47], [-0.98, -4.15, 15.9], [0.0, -0.8, 16.33], [-1.74, -1.54, 16.71], [1.74, -3.75, 17.15], [0.0, -4.49, 17.52], [3.47, -5.84, 17.96], [-2.49, -2.48, 18.39], [-0.76, -3.23, 18.77], [5.74, -5.44, 19.2], [-0.0, -1.48, 19.56], [-3.46, -2.83, 20.02], [0.01, -4.18, 20.44], [3.25, -4.95, 20.83], [-0.77, -2.44, 21.24], [-2.46, -3.22, 21.62], [0.97, -4.5, 22.05], [0.02, -1.15, 22.43], [4.24, -6.65, 22.98], [-1.71, -4.2, 23.38], [5.05, -4.95, 23.55], [-0.96, -1.52, 24.03], [-2.74, -3.08, 24.52], [1.1, -3.62, 24.82], [-3.95, -4.87, 6.76], [-2.44, -5.47, 7.51], [1.29, -2.14, 7.61], [5.28, -3.73, 7.97], [3.45, -3.97, 8.25], [-3.28, -6.25, 9.07], [2.52, -2.38, 9.17], [-1.4, -8.45, 9.73], [-2.5, -5.11, 10.32], [1.75, -1.12, 10.51], [3.27, -3.38, 10.97], [4.99, -4.1, 11.33], [-3.5, -5.46, 11.85], [2.49, -2.12, 12.22], [-1.74, -7.56, 12.6], [-5.74, -5.07, 13.04], [-2.49, -5.82, 13.41], [3.47, -2.46, 13.85], [4.99, -3.81, 14.28], [6.72, -4.55, 14.66], [-1.74, -6.76, 15.09], [2.49, -2.81, 15.47], [4.01, -4.15, 15.9], [-2.49, -5.49, 16.33], [-4.23, -6.24, 16.71], [-0.76, -8.45, 17.15], [4.99, -4.49, 17.52], [0.98, -1.14, 17.96], [2.49, -2.48, 18.39], [4.23, -3.23, 18.77], [-4.23, -5.44, 19.2], [-2.49, -6.16, 19.6], [1.52, -2.82, 20.02], [4.95, -4.16, 20.41], [-6.73, -4.89, 20.77], [-3.29, -7.13, 21.28], [2.44, -3.13, 21.71], [5.97, -4.55, 21.97], [-2.57, -5.92, 22.59], [1.71, -1.79, 22.85], [3.3, -4.19, 23.28], [-5.01, -4.83, 23.66], [-3.62, -6.21, 24.2], [3.02, -3.13, 24.8], [5.33, -3.78, 24.92], [1.04, -4.87, 6.76], [2.55, -5.47, 7.51], [-1.2, -6.83, 7.61], [-4.69, -3.73, 7.97], [0.96, -8.67, 8.25], [1.71, -6.25, 9.07], [0.03, -7.08, 9.17], [-3.9, -3.75, 9.73], [2.49, -5.11, 10.32], [-0.74, -5.82, 10.51], [0.78, -8.08, 10.97], [-4.98, -4.1, 11.33], [1.49, -5.46, 11.85], [0.0, -6.82, 12.22], [-4.23, -2.86, 12.6], [-0.76, -5.07, 13.04], [2.49, -5.82, 13.41], [0.98, -7.16, 13.85], [-4.99, -3.81, 14.28], [-3.25, -4.55, 14.66], [3.25, -6.76, 15.09], [0.0, -7.5, 15.47], [-5.97, -4.15, 15.9], [2.49, -5.49, 16.33], [0.76, -6.24, 16.71], [-3.25, -3.75, 17.15], [-4.99, -4.49, 17.52], [-1.51, -5.84, 17.96], [0.0, -7.18, 18.39], [1.74, -7.93, 18.77], [0.76, -5.44, 19.2], [2.49, -6.18, 19.57], [-0.99, -7.51, 20.0], [-4.98, -4.17, 20.44], [-1.73, -4.92, 20.84], [1.73, -7.14, 21.25], [-0.0, -7.86, 21.62], [-3.98, -4.49, 22.07], [2.51, -5.87, 22.46], [-0.86, -6.69, 22.88], [0.67, -8.83, 23.33], [0.09, -4.93, 23.73], [1.55, -6.22, 23.98], [-0.49, -7.76, 24.51], [-4.35, -3.73, 24.99], [-0.58, -2.02, 43.19], [-0.83, -8.48, 43.76], [-0.62, -0.71, 44.43], [0.75, -7.72, 43.3], [-2.35, -7.74, 43.31], [-5.16, -4.74, 42.75], [1.28, -1.98, 42.78], [-0.42, -3.9, 42.64], [-2.22, -2.03, 42.23], [-3.07, -5.15, 41.93], [-1.95, -3.76, 41.58], [1.22, -3.54, 41.76], [-2.47, -6.88, 41.73], [0.91, -6.79, 41.7], [1.86, -5.23, 41.53], [2.08, -8.04, 41.0], [-0.77, -6.98, 40.82], [4.03, -5.56, 40.64], [3.88, -3.14, 40.63], [1.16, -2.57, 40.14], [-1.51, -3.51, 39.82], [6.21, -5.2, 39.75], [-0.44, -2.09, 39.3], [2.84, -2.28, 39.36], [-0.9, -8.17, 39.33], [-5.06, -3.66, 39.24], [-4.24, -5.26, 38.91], [3.45, -6.92, 38.73], [0.74, -8.11, 38.41], [-2.0, -4.88, 38.15], [-1.99, -7.28, 38.15], [2.75, -3.43, 37.88], [0.07, -2.25, 37.56], [0.2, -5.2, 37.39], [1.11, -3.66, 36.98], [4.4, -3.51, 36.98], [0.57, -6.93, 36.96], [3.87, -6.78, 36.96], [4.77, -5.23, 36.55], [-2.58, -3.49, 36.38], [2.22, -7.01, 36.06], [-0.51, -0.86, 35.79], [-0.53, -7.86, 35.8], [-3.24, -7.03, 35.54], [1.54, -3.47, 35.21], [-5.78, -5.22, 35.05], [2.6, -2.07, 34.64], [-1.6, -6.94, 34.62], [-5.41, -3.5, 34.62], [-2.12, -3.67, 34.6], [-1.23, -5.22, 34.19], [-1.07, -2.27, 34.04], [-3.77, -3.41, 33.71], [0.98, -4.88, 33.45], [0.99, -7.28, 33.45], [-1.75, -8.12, 33.18], [3.05, -2.25, 32.87], [3.18, -5.2, 32.7], [4.08, -3.66, 32.29], [-0.1, -8.21, 32.28], [3.54, -6.93, 32.27], [-0.63, -2.08, 32.26], [0.27, -0.53, 31.85], [0.4, -3.49, 31.68], [-2.28, -2.31, 31.37], [-5.01, -5.56, 31.1], [2.45, -7.86, 31.11], [-0.31, -7.0, 30.88], [4.47, -3.5, 30.5], [-2.8, -5.24, 30.42], [-1.95, -6.8, 29.96], [1.32, -6.9, 30.01], [-2.38, -3.56, 29.99], [0.85, -3.65, 29.92], [1.74, -5.21, 29.57], [2.0, -2.33, 29.35], [-0.76, -3.4, 29.02], [3.68, -4.6, 28.46], [-3.17, -2.55, 28.63], [1.24, -8.12, 28.62], [-1.48, -6.94, 28.18], [5.89, -5.01, 28.05], [-0.4, -8.38, 27.7], [-4.61, -3.24, 27.61], [-1.39, -2.1, 27.81], [2.14, -1.74, 27.64], [-4.21, -5.0, 27.54], [3.18, -2.94, 26.64], [0.43, -1.63, 26.96], [-2.5, -5.92, 26.4], [-1.72, -3.0, 26.11], [2.69, -6.23, 26.88], [0.5, -8.13, 26.08], [-0.48, -5.85, 25.36], [1.31, -6.39, 25.8], [-0.07, -2.38, 25.39]], "largest_force_eV_per_A": 0.046}, "notes_on_the_results": {"warnings": ["CaGa₄O₇'s bare levels, and so the dipole, are those of its partly filled plane, and may be far from a real surface's. So may the line-up, where the crystals hardly bond.", "The joined cell has rearranged, moving an atom of Ga in CaGa₄O₇ by 1.3 Å, and another search could end elsewhere.", "The crystals have begun to react or mix, and the values include that. These atoms have lost at least half of their shortest bonds to their own crystal, and are bonded to the other: 1 O of CaGa₄O₇ (from Ga to Ga).", "Alone, the slab of CaGa₄O₇ has rearranged, moving an atom of O by 1.4 Å. Its bare levels are that slab's, and the work is measured against it."]}, "run_times": ["structure search with the learned potential PET-MAD and D3 (231 atoms): 772 s on 16 vCPUs (AMD EPYC).", "r²SCAN+rVV10 potentials and edges of a bulk crystal in our DFT code, 2 runs (10 to 24 atoms): 5 to 10 s each on 16 vCPUs (AMD EPYC).", "HSE06 band edges of a bulk crystal in our DFT code (10 atoms): 7 s on 16 vCPUs (AMD EPYC).", "HSE06 band edges of a bulk crystal in our DFT code (24 atoms): 11 s on 60 vCPUs (AMD EPYC).", "r²SCAN+rVV10 relaxation of a slab in our DFT code, 3 runs (96 to 231 atoms): 59 to 775 s each on 16 vCPUs (AMD EPYC, Intel Xeon).", "r²SCAN+rVV10 single point of a slab in our DFT code (231 atoms): 354 s on 60 vCPUs (Intel Xeon).", "r²SCAN+rVV10 single point of a slab in our DFT code, 2 runs (96 to 135 atoms): 89 to 117 s each on 16 vCPUs (AMD EPYC, Intel Xeon)."]}